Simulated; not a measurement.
{"formula": "Mg2Ir3PdSi4", "space_group": "P-4m2", "property": "Bader charges", "method": {"name": "r²SCAN, with Bader's analysis of the density", "program": "our DFT code", "known_error": "In our tests on over 100 crystals, our DFT code's and VASP's mean charges of an element differed by 0.01 e in the median, and by about 0.3 e at most, in perchlorates, where our DFT code's match a calculation with all the electrons."}, "notes": ["Sites are numbered by element in the order of the structure's list, and are given only where an element's atoms differ by 0.05 e or more.", "A Bader charge is not an oxidation state: in a salt it's usually smaller, and in an alloy it also counts how the atoms share the space.", "Our own script averages the atoms' charges, and gives any maximum of the density on a bond between two like atoms of a non-metal or metalloid to those atoms.", "Electrons between the atoms, as in an electride, count as an atom's unless the density has a maximum there.", "The values leave out spin–orbit coupling."], "structure": {"cell": {"a": 3.902, "c": 10.341}, "sites": [["Mg", "2g", 0, 0.5, 0.2509], ["Pd", "1a", 0, 0, 0], ["Ir", "1b", 0.5, 0.5, 0], ["Ir", "2g", 0, 0.5, 0.6369], ["Si", "1c", 0.5, 0.5, 0.5], ["Si", "1d", 0, 0, 0.5], ["Si", "2g", 0, 0.5, 0.8642]], "relaxed_in": "r²SCAN", "starting_structure": "a guess, made by putting other elements into a known structure and scaling its cell"}, "values": {"mean_charges_e": {"Mg": 1.65, "Ir": -2.43, "Pd": -0.76, "Si": 1.19}, "charges_of_unlike_sites_e": {"Ir1": -1.69, "Ir2": -2.81, "Si1": 1.46, "Si2": 1.46, "Si3": 0.92}, "mean_basin_volumes_Å3": {"Mg": 6.3, "Pd": 18.1, "Ir": 27.5, "Si": 11.1}}, "ground_state": {"method": "r²SCAN", "program": "our DFT code", "energy_above_hull_meV_per_atom": 67, "magnetic_order": "none"}, "run_times": {"this_property": ["Our DFT code, r²SCAN single point with Bader charges (10 atoms, 588 k-points): 36 s on 4 vCPUs (AMD EPYC)."]}}